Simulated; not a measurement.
{"formula": "Mg6PtAu2", "space_group": "P-62m", "property": "plasma frequency and Fermi velocity", "method": {"name": "r²SCAN", "program": "The DFT code and BoltzTraP2 26.3.1", "known_error": "In our tests on 28 metals, its plasma frequencies missed the measured ones by 13% in the median and were mostly too high, most of all in the magnets Fe and FeSn, at 1.7 and 2.6 times the measured."}, "notes": ["BoltzTraP2 interpolated the bands from 1680 irreducible k-points. The sums over the Fermi surface are at 300 K, without spin–orbit coupling. The plasma frequency is Drude's, unscreened. All electrons are taken to have one mean free path λ, which isn't calculated. Correlations that make electrons heavier are left out."], "structure": {"cell": {"a": 7.095, "c": 3.943}, "sites": [["Mg", "3f", 0.3995, 0, 0], ["Mg", "3g", 0.7491, 0, 0.5], ["Pt", "1a", 0, 0, 0], ["Au", "2d", "1/3", "2/3", 0.5]], "relaxed_in": "r²SCAN", "starting_structure": "a guess, made by putting other elements into another crystal's structure, and relaxing or resizing it with learned potentials"}, "values": {"plasma_frequency_eV": 6.42, "rms_fermi_velocity_1e5_m_per_s": 9.83, "resistivity_times_mean_free_path_1e-16_ohm_m2": 12.0, "lowest_plasma_frequency_eV": 5.64, "highest_plasma_frequency_eV": 6.78, "resistivity_times_mean_free_path_along_best_axis_1e-16_ohm_m2": 11.1, "resistivity_times_mean_free_path_along_worst_axis_1e-16_ohm_m2": 14.1}, "ground_state": {"method": "r²SCAN", "program": "dft", "energy_above_hull_meV_per_atom": 0, "magnetic_order": "none"}, "notes_on_the_results": {"notes": ["The plasma frequency is 6.78 eV in the ab plane and 5.64 along c, with a root mean square of 6.42. On their own k-mesh, these sums have 0.31 states per eV and atom at the Fermi level.", "The resistivity times λ is 11.1 × 10⁻¹⁶ Ω m² in the ab plane and 14.1 along c, with a harmonic mean of 12.0."]}, "run_times": {"this_property": ["r²SCAN single point with band energies (9 atoms, 360 k-points, bands at 56 k-points): 24 s on 4 vCPUs (AMD EPYC).", "r²SCAN single point with band energies, 9 runs (9 atoms, 360 k-points): from 12 s (bands at 252 k-points) to 26 s (bands at 840 k-points) on 16 vCPUs (AMD EPYC), summing to 2.7 min.", "BoltzTraP2, band interpolation and Boltzmann transport, 5 runs (9 atoms, 5 bands): from 11 s (252 irreducible k-points) to 32 s (1,680 irreducible k-points) on 4 vCPUs (Intel Xeon), summing to 91 s.", "Together these used 51 vCPU-minutes."]}}